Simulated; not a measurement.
{"formula": "Sm2O2(CO3)", "space_group": "Cmcm", "property": "refractive index and optical absorption", "method": {"name": "r²SCAN by independent particles, moved to HSE06's gap, without excitons, local fields, phonons or spin–orbit coupling", "program": "our DFT code", "known_error": "We have no test with 4f electrons held in the core, and in our tests on 54 other crystals with direct gaps over 1.2 eV, it missed the refractive index measured below the gap by 3% on average."}, "notes": ["The 4f electrons of Sm are held in the core, so every transition from or to them is missing, and the real crystal can absorb light below these onsets.", "Coordinates of k are in the reciprocal axes of the conventional cell.", "The remaining notes are on the crystal's structure and ground state.", "Sm is calculated as trivalent, with its 4f electrons held in the core, so their moment and levels are left out. Its PAW file is pslibrary's, regenerated with an added f projector that was set by agreement with VASP.", "Sm's empty 4f level may really lie below the conduction band, and narrow the gap.", "The gap in r²SCAN is usually too narrow, unless a real 4f level lies inside it."], "values": {"refractive_index_at_long_wavelengths": 1.85, "electronic_permittivity": 3.43, "refractive_index_at_589_nm": 1.88, "refractive_index_at_589_nm_by_polarisation": {"along a": 1.82, "along b": 1.91, "along c": 1.9}, "birefringence_at_long_wavelengths": 0.09, "birefringence_at_589_nm": 0.095, "abbe_number": 51, "onset_of_direct_absorption_at_1_per_μm_eV": 6.16, "onset_above_band_gap_eV": 0.45, "onset_of_direct_absorption_at_10_per_μm_eV": 6.97, "direct_absorption_at_589_nm_per_μm": 0, "efficiency_of_an_ideal_solar_cell_0.5_μm_thick_by_direct_absorption_percent": 0.0}, "structure": {"cell": {"a": 3.863, "b": 6.961, "c": 15.445}, "sites": [["Sm", "8f", 0, 0.1648, 0.0944], ["C", "4c", 0, 0.4274, 0.25], ["O", "4c", 0, 0.2449, 0.25], ["O", "8f", 0, 0.1641, 0.5578], ["O", "8f", 0, 0.4852, 0.6763]], "relaxed_in": "r²SCAN", "starting_structure": "a guess, made by putting other elements into another crystal's structure, and relaxing or resizing it with learned potentials"}, "ground_state": {"method": "r²SCAN", "program": "our DFT code", "energy_above_hull_meV_per_atom": 0, "magnetic_order_without_4f_moments": "none"}, "notes_on_the_results": {"notes": ["Every transition is moved up by 1.14 eV, which makes the least direct gap 5.71 eV, as in HSE06. That is also its band gap.", "The transition across r²SCAN's least direct gap, at a point near k = (0.3, 1, 0), is forbidden or nearly so: its Kane energy 2|p|²/m is under 0.01 eV. The first transition at that point whose mean Kane energy is 1 eV or more lies 1.39 eV higher.", "Direct absorption that is under 1 per μm, but can still matter in a thick piece, begins at the least direct gap of 5.71 eV.", "Some polarisation reaches 1 per μm at 6.10 eV, and at 6.64 eV all of them do, a spread of 0.54 eV. By axis, it is first reached at 6.53 eV along a, 6.64 eV along b and 6.10 eV along c.", "Up to 13 eV, the mean ε₂, smoothed by 0.1 eV, has peaks of 5.3 at 8.5 eV and 5.6 at 10.0 eV.", "The onsets share the error of HSE06's gap. In our tests on crystals other than halides to which it gave 4 to 6 eV, HSE06 missed 14 measured band gaps by 0.4 eV on average, nearly always too narrow, and 28 edges of absorption by as much, either way."]}, "run_times": {"this_property": ["Our DFT code, HSE06 single point with band energies (16 atoms, 30 k-points, bands at 7 k-points): 85 s on 16 vCPUs (Intel Xeon).", "Our DFT code, r²SCAN single point with independent-particle optics (16 atoms, 96 k-points, 122 bands, k·p interpolation between the k-points): 80 s on 4 vCPUs (Intel Xeon).", "Our DFT code, r²SCAN single point with independent-particle optics (16 atoms, 96 k-points, 1 k-point for the optics, 50 empty bands): 18 s on 4 vCPUs (Intel Xeon).", "Together these used 29 vCPU-minutes."]}}